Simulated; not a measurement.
{"formula": "MgTaNbO6", "space_group": "P2_12_12", "property": "Bader charges", "method": {"name": "r²SCAN, with Bader's analysis of the density", "program": "our DFT code", "known_error": "In our tests on over 100 crystals, our DFT code's and VASP's mean charges of an element differed by 0.01 e in the median, and by about 0.3 e at most, in perchlorates, where our DFT code's match a calculation with all the electrons."}, "notes": ["Sites are numbered by element in the order of the structure's list, and are given only where an element's atoms differ by 0.05 e or more.", "A Bader charge is not an oxidation state: in a salt it's usually smaller, and in an alloy it also counts how the atoms share the space.", "Our own script averages the atoms' charges, and gives any maximum of the density on a bond between two like atoms of a non-metal or metalloid to those atoms.", "The values leave out spin–orbit coupling.", "The remaining notes are on the crystal's structure and ground state.", "In a wide-gap oxide of Ti, V, Nb, Ta, Mo or W, the gap in r²SCAN is typically 0 to 15% below the measured edge of absorption, by our tests."], "structure": {"cell": {"a": 5.034, "b": 14.202, "c": 5.715}, "sites": [["Mg", "2a", 0, 0, 0.0812], ["Mg", "2b", 0, 0.5, 0.5927], ["Ta", "4c", 0.0051, 0.3394, 0.0721], ["Nb", "4c", 0.005, 0.1588, 0.5659], ["O", "4c", 0.1593, 0.079, 0.3634], ["O", "4c", 0.1599, 0.4204, 0.8675], ["O", "4c", 0.1664, 0.7436, 0.375], ["O", "4c", 0.1712, 0.755, 0.8758], ["O", "4c", 0.1785, 0.0959, 0.8529], ["O", "4c", 0.1787, 0.4039, 0.3568]], "relaxed_in": "r²SCAN", "starting_structure": "a guess, made by putting other elements into another crystal's structure, and relaxing or resizing it with learned potentials"}, "values": {"mean_charges_e": {"Mg": 1.78, "Ta": 3.01, "Nb": 2.86, "O": -1.27}, "charges_of_unlike_sites_e": {"O1": -1.23, "O2": -1.29, "O3": -1.27, "O4": -1.3, "O5": -1.29, "O6": -1.27}, "mean_basin_volumes_Å3": {"Mg": 4.7, "Ta": 9.2, "Nb": 9.2, "O": 13.2}}, "ground_state": {"method": "r²SCAN", "program": "our DFT code", "energy_above_hull_meV_per_atom": 0, "magnetic_order": "none"}, "run_times": {"this_property": ["Our DFT code, r²SCAN single point with Bader charges (36 atoms, 100 k-points): 28 s on 16 vCPUs (AMD EPYC)."]}}